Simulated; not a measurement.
{"material": "P6₃/mmc PtSb(10-10) on R-3m LiCoO₂(10-14)", "family": "metals on semiconductors and insulators", "design": {"substrate": "LiCoO2", "film": "PtSb", "fit": 1}, "method": "One abrupt interface between two stoichiometric slabs in vacuum, at 0 K, with the film strained to the substrate. Indices are on the axes of each space group's standard setting. Each crystal was relaxed beforehand in r²SCAN+rVV10 in VASP. The learned potential PET-MAD ranked its faces and endings, and with D3 chose the arrangement, and but for magnetic metals and some other magnets set the film's thinning and inner displacements and each slab's far face, which DFT holds as they are. r²SCAN+rVV10 in our DFT code (PAW, 480 eV, dipole correction) relaxed up to 6 Å on each side of the interface, and the same atoms of each slab alone, for up to three pairs of endings. The values are those of the pair with the highest work of separation less the cost of its two cuts, which is the potential's less what the bare slabs gain in DFT. Band edges are those of the unstrained bulk crystals in HSE06, plus any spin–orbit shift from r²SCAN in VASP, lined up by the atoms' potentials in each slab's middle, and followed to the interface along any field there.", "check_against_measurements": {"summary": "The barriers were compared with published measurements on 249 pairs, whatever face was measured and with a pair's two barriers related by its measured gap, and were 0.45 eV off for electrons and 0.53 for holes (root mean square), with the largest misses on wide gaps. Their differences between two substrates under one metal beat predicting none, though for electrons only narrowly without the gaps of over 5 eV, but those between two metals on one substrate didn't: they were 0.44 eV off against 0.38, though 70% of those measured at 0.2 eV or more had the right sign. The works were compared with those of 62 pairs, mostly from liquid drops on ceramics or glass and then raised by 28% (the median by which the solid metals' calculated surface energies exceed their liquids' measured surface tensions), and were 0.76 J/m² too high on average, most of all on nitrides, SiC and diamond, and their differences were worse than predicting none (1.04 against 0.54 J/m²). The dipole is unchecked. Where two metals' barriers were calculated to differ by 0.65 eV or more, the measured difference was typically a third of that, so a ranking of metals is the calculation's, and may not hold in real contacts. The 25 electron barriers that were calculated at 0.6 eV or less, with 1.5 eV or more for holes, were 0.5 eV too low on average. About a fifth of the library was added after this comparison: most of its magnets, ordered alloys and semimetals, every crystal of over 24 atoms, and those with Pr, Nd or a noble gas. Eleven electron barriers with those metals, seven of them Cr's, were then 0.77 eV off, or 0.43 without Cr on BN, which was 2.2 eV too low. Three more were stopped unfinished.", "properties": {"electron barrier": {"bar": "missed, with an error in a change of substrate of 0.63 eV, against a bar of 0.40 and 1.31 for predicting no change", "least_change_taken_as_resolved": "0.65 eV"}, "hole barrier": {"bar": "missed, with an error in a change of substrate of 0.80 eV, against a bar of 0.40 and 1.71 for predicting no change", "least_change_taken_as_resolved": "0.8 eV"}}, "failed": {"a barrier's change between two metals on one substrate": "an error of 0.44 eV, against a bar of 0.40 and 0.38 for predicting no change", "work of separation": "an error in a change of 1.04 J/m², against a bar of 0.45 and 0.54 for predicting no change"}}, "known_limit": "Against measurements of liquid metals on crystals with a gap, this method's works of separation did worse than predicting no change. They are those of ideal, clean faces, and can be many times the measured ones, above all on diamond, SiC and nitrides. Our DFT code often warns that a k-mesh, which is shifted off Γ, lacks the crystal's symmetry. For 107 bulk crystals with that warning, the HSE06 gaps were within 0.1 eV of VASP's. Its effect on the slabs is untested.", "warnings": ["LiCoO₂ is taken to have no magnetic order, and so has no spin here, whether or not r²SCAN would give it a moment.", "Nothing tests how far the two crystals would react in time, or whether this interface could be grown. Other faces, endings or oxygen contents can give very different values."], "caution": "Some of these results are doubtful; see the notes after them.", "substrate": {"formula": "LiCoO2", "space_group": "R-3m", "lattice_lengths_A": [2.803, 2.803, 13.86], "face": "(10-14)", "cells_in_the_ending": 1, "outer_planes_before_relaxing": "LiCoO₂, LiCoO₂ at 2.1 Å", "on_the_relaxed_bare_face": "each element's outermost atom lies at a depth of 0.0 Å for O, 0.0 Å for Li and 0.1 Å for Co", "hse06_gap_eV": 4.25, "r2scan_rvv10_gap_without_spin_orbit_coupling_eV": 1.92, "spin_orbit_coupling_included": false, "bare_ionisation_energy_eV": 6.38, "bare_electron_affinity_eV": 2.13}, "film": {"formula": "PtSb", "space_group": "P6_3/mmc", "lattice_lengths_A": [4.16, 4.16, 5.52], "face": "(10-10)", "cells_in_the_ending": 1, "outer_planes_before_relaxing": "Sb, Pt₂ at 1.2 Å, Sb at 2.4 Å", "on_the_relaxed_bare_face": "each element's outermost atom lies at a depth of 0.0 Å for Sb and 1.2 Å for Pt", "note": "The lattice lengths are the unstrained crystal's, and the bare levels the strained film's.", "bare_work_function_eV": 4.68}, "fit": "2 cells of PtSb(10-10) on 3 of LiCoO₂(10-14), with [0001] along [20-2-1], in 47.4 Å² and 140 atoms; the film is strained by +2.2% and +1.1% in the plane and −1.6% along its normal", "values": {"electron_barrier_eV": 2.47, "hole_barrier_eV": 1.79, "work_of_separation_J_per_m2": 0.72, "shortest_distance_across_A": 2.55, "interface_dipole_eV": 0.09}, "standard_errors": {}, "definitions": {"electron_barrier_eV": "The substrate's conduction edge less the Fermi level.", "hole_barrier_eV": "The Fermi level less the substrate's valence edge.", "work_of_separation_J_per_m2": "The energy to part the interface into two relaxed slabs, with the film still strained.", "shortest_distance_across_A": "The shortest distance between an atom of the substrate and one of the film.", "interface_dipole_eV": "How far joining raises the film's levels against the substrate's, from where a common vacuum level puts them."}, "search": ["the learned potential PET-MAD, with D3's dispersion, relaxed 32 placings, and has a work of separation of 0.89 J/m² for this one", "LiCoO₂ ends, before relaxing and in one cell of its face, in LiCoO₂, LiCoO₂ at 2.1 Å", "PtSb ends, before relaxing and in one cell of its face, in Sb, Pt₂ at 1.2 Å, Sb at 2.4 Å"], "other_endings": [], "bonding": "shortest distance across 2.55 Å (Sb–Co, the film's atom first); contacts within 1.17 times their covalent radii and 0.7 Å of both atoms' shortest: Sb–Co 4.2 per nm² at 2.55 Å", "structure": {"cell_A": [[0.0, 5.641, 0.0], [-8.409, 0.0, 0.0], [0.0, 0.0, 44.8]], "symbols": "O Li Co O O Li Co O O Li Co O O Li Co O O Li Co O O Li Co O O Li Co O O Li Co O O Li Co O O Li Co O O Li Co O O Li Co O O Li Co O O Li Co O O Li Co O O Li Co O O Li Co O O Li Co O O Li Co O O Li Co O O Li Co O O Li Co O O Li Co O O Li Co O O Li Co O O Li Co O O Li Co O Sb Pt Pt Sb Sb Pt Pt Sb Sb Pt Pt Sb Sb Pt Pt Sb Sb Pt Pt Sb Sb Pt Pt Sb Sb Pt Pt Sb Sb Pt Pt Sb", "substrate_atoms": 108, "positions_from_the_learned_potential_A": [[-4.2, 1.71, 6.85], [-5.61, 0.21, 6.85], [-5.61, 2.95, 6.95], [-4.2, 4.27, 6.97], [-5.61, 3.08, 8.78], [-4.21, 1.5, 8.85], [-4.2, 4.37, 8.88], [-2.8, 0.01, 8.98], [-4.2, 4.44, 10.81], [-5.61, 2.92, 10.89], [-5.61, 0.1, 10.89], [-4.2, 1.4, 10.97], [-5.61, 0.2, 12.8], [-4.2, 4.32, 12.88], [-4.2, 1.5, 12.88], [-2.8, 2.8, 12.95], [-4.2, 1.59, 14.79], [-5.61, 0.07, 14.86], [-5.61, 2.89, 14.86], [-4.2, 4.19, 14.94], [-5.61, 2.98, 16.78], [-4.2, 1.46, 16.85], [-4.2, 4.28, 16.85], [-2.8, 5.58, 16.93], [-4.2, 4.37, 18.76], [-5.61, 2.84, 18.87], [-5.61, 0.02, 18.85], [-4.2, 1.32, 18.91], [-5.6, 0.12, 20.75], [-4.23, 4.25, 20.88], [-4.21, 1.41, 20.84], [-2.8, 2.68, 20.93], [-4.19, 1.49, 22.73], [-5.64, 5.53, 22.87], [-5.59, 2.8, 22.88], [-4.19, 4.09, 22.86], [-1.4, 1.71, 6.85], [-2.8, 0.21, 6.85], [-2.8, 2.95, 6.95], [-1.4, 4.27, 6.97], [-2.8, 3.08, 8.78], [-1.4, 1.5, 8.85], [-1.4, 4.37, 8.88], [-8.41, 0.01, 8.98], [-1.4, 4.44, 10.81], [-2.8, 2.92, 10.89], [-2.8, 0.1, 10.89], [-1.4, 1.4, 10.97], [-2.8, 0.2, 12.8], [-1.4, 4.32, 12.88], [-1.4, 1.5, 12.88], [-0.0, 2.8, 12.95], [-1.4, 1.59, 14.79], [-2.8, 0.07, 14.86], [-2.8, 2.89, 14.86], [-1.4, 4.19, 14.94], [-2.8, 2.98, 16.78], [-1.4, 1.46, 16.85], [-1.4, 4.28, 16.85], [-0.0, 5.58, 16.93], [-1.4, 4.37, 18.76], [-2.81, 2.84, 18.82], [-2.8, 0.02, 18.84], [-1.4, 1.32, 18.91], [-2.8, 0.11, 20.74], [-1.38, 4.24, 20.88], [-1.4, 1.41, 20.84], [-8.4, 2.69, 20.91], [-1.41, 1.49, 22.73], [-2.81, 5.56, 22.95], [-2.8, 2.82, 22.77], [-1.42, 4.08, 22.86], [-7.01, 1.71, 6.85], [-8.41, 0.21, 6.85], [-8.41, 2.95, 6.95], [-7.01, 4.27, 6.97], [-8.41, 3.08, 8.78], [-7.01, 1.5, 8.85], [-7.01, 4.37, 8.88], [-5.61, 0.01, 8.98], [-7.01, 4.44, 10.81], [-8.41, 2.92, 10.89], [-8.41, 0.1, 10.89], [-7.01, 1.4, 10.97], [-8.41, 0.2, 12.8], [-7.01, 4.32, 12.88], [-7.01, 1.5, 12.88], [-5.61, 2.8, 12.95], [-7.01, 1.59, 14.79], [-8.41, 0.07, 14.86], [-8.41, 2.89, 14.86], [-7.01, 4.19, 14.94], [-8.41, 2.98, 16.78], [-7.01, 1.46, 16.85], [-7.01, 4.28, 16.85], [-5.61, 5.58, 16.93], [-7.01, 4.37, 18.76], [-8.41, 2.84, 18.87], [-8.41, 0.02, 18.85], [-7.01, 1.32, 18.92], [-0.0, 0.12, 20.75], [-7.01, 4.21, 20.92], [-7.01, 1.41, 20.86], [-5.61, 2.69, 20.91], [-7.0, 1.5, 22.77], [-8.39, 5.53, 22.87], [-0.02, 2.8, 22.88], [-7.01, 4.06, 22.92], [-2.8, 0.05, 37.95], [-4.91, 4.29, 36.77], [-4.91, 1.44, 36.77], [-7.01, 2.86, 35.79], [-4.91, 0.05, 34.47], [-7.01, 4.27, 33.36], [-7.01, 1.46, 33.35], [-4.91, 2.87, 32.21], [-2.8, 0.05, 30.99], [-4.88, 4.28, 29.84], [-4.88, 1.45, 29.83], [-7.01, 2.87, 28.8], [-4.83, 0.04, 27.42], [-2.81, 4.24, 26.3], [-2.81, 1.46, 26.28], [-5.03, 2.85, 25.33], [-7.01, 0.05, 37.95], [-0.71, 4.29, 36.77], [-0.7, 1.44, 36.77], [-2.81, 2.86, 35.79], [-0.7, 0.05, 34.47], [-2.81, 4.27, 33.36], [-2.8, 1.46, 33.35], [-0.7, 2.87, 32.21], [-7.01, 0.05, 30.99], [-0.73, 4.28, 29.84], [-0.73, 1.45, 29.83], [-2.8, 2.86, 28.68], [-0.78, 0.04, 27.42], [-7.01, 4.29, 26.52], [-7.01, 1.43, 26.55], [-0.58, 2.85, 25.33]], "relaxed_positions_A": [[-4.2, 1.71, 6.85], [-5.61, 0.21, 6.85], [-5.61, 2.95, 6.95], [-4.2, 4.27, 6.97], [-5.61, 3.08, 8.78], [-4.21, 1.5, 8.85], [-4.2, 4.37, 8.88], [-2.8, 0.01, 8.98], [-4.2, 4.44, 10.81], [-5.61, 2.92, 10.89], [-5.61, 0.1, 10.89], [-4.2, 1.4, 10.97], [-5.61, 0.2, 12.8], [-4.2, 4.32, 12.88], [-4.2, 1.5, 12.88], [-2.8, 2.8, 12.95], [-4.2, 1.59, 14.79], [-5.61, 0.07, 14.86], [-5.61, 2.89, 14.86], [-4.2, 4.19, 14.94], [-5.61, 2.98, 16.78], [-4.2, 1.46, 16.85], [-4.2, 4.28, 16.85], [-2.8, 5.58, 16.93], [-4.2, 4.37, 18.76], [-5.61, 2.85, 18.84], [-5.61, 0.03, 18.84], [-4.21, 1.33, 18.91], [-5.61, 0.13, 20.75], [-4.22, 4.26, 20.86], [-4.21, 1.42, 20.83], [-2.8, 2.7, 20.93], [-4.2, 1.5, 22.72], [-5.62, 5.56, 22.84], [-5.61, 2.82, 22.85], [-4.19, 4.09, 22.85], [-1.4, 1.71, 6.85], [-2.8, 0.21, 6.85], [-2.8, 2.95, 6.95], [-1.4, 4.27, 6.97], [-2.8, 3.08, 8.78], [-1.4, 1.5, 8.85], [-1.4, 4.37, 8.88], [-8.41, 0.01, 8.98], [-1.4, 4.44, 10.81], [-2.8, 2.92, 10.89], [-2.8, 0.1, 10.89], [-1.4, 1.4, 10.97], [-2.8, 0.2, 12.8], [-1.4, 4.32, 12.88], [-1.4, 1.5, 12.88], [0.0, 2.8, 12.95], [-1.4, 1.59, 14.79], [-2.8, 0.07, 14.86], [-2.8, 2.89, 14.86], [-1.4, 4.19, 14.94], [-2.8, 2.98, 16.78], [-1.4, 1.46, 16.85], [-1.4, 4.28, 16.85], [0.0, 5.58, 16.93], [-1.4, 4.37, 18.76], [-2.8, 2.85, 18.81], [-2.8, 0.03, 18.84], [-1.4, 1.33, 18.91], [-2.8, 0.13, 20.74], [-1.39, 4.26, 20.86], [-1.4, 1.42, 20.83], [-8.41, 2.7, 20.92], [-1.41, 1.5, 22.72], [-2.8, 5.58, 22.91], [-2.8, 2.84, 22.77], [-1.42, 4.09, 22.85], [-7.01, 1.71, 6.85], [-8.41, 0.21, 6.85], [-8.41, 2.95, 6.95], [-7.01, 4.27, 6.97], [-8.41, 3.08, 8.78], [-7.01, 1.5, 8.85], [-7.01, 4.37, 8.88], [-5.61, 0.01, 8.98], [-7.01, 4.44, 10.81], [-8.41, 2.92, 10.89], [-8.41, 0.1, 10.89], [-7.01, 1.4, 10.97], [-8.41, 0.2, 12.8], [-7.01, 4.32, 12.88], [-7.01, 1.5, 12.88], [-5.61, 2.8, 12.95], [-7.01, 1.59, 14.79], [-8.41, 0.07, 14.86], [-8.41, 2.89, 14.86], [-7.01, 4.19, 14.94], [-8.41, 2.98, 16.78], [-7.01, 1.46, 16.85], [-7.01, 4.28, 16.85], [-5.61, 5.58, 16.93], [-7.01, 4.37, 18.76], [-8.41, 2.85, 18.84], [-8.41, 0.03, 18.84], [-7.01, 1.33, 18.92], [0.0, 0.13, 20.75], [-7.01, 4.23, 20.87], [-7.01, 1.42, 20.85], [-5.61, 2.7, 20.92], [-7.01, 1.5, 22.75], [-8.4, 5.56, 22.84], [-0.0, 2.82, 22.85], [-7.01, 4.05, 22.89], [-2.81, 0.05, 37.99], [-4.91, 4.3, 36.8], [-4.91, 1.45, 36.81], [-7.01, 2.87, 35.82], [-4.91, 0.05, 34.5], [-7.01, 4.28, 33.39], [-7.01, 1.47, 33.39], [-4.91, 2.88, 32.24], [-2.8, 0.06, 31.02], [-4.89, 4.3, 29.85], [-4.89, 1.46, 29.85], [-7.01, 2.88, 28.82], [-4.85, 0.07, 27.41], [-2.8, 4.29, 26.37], [-2.8, 1.51, 26.33], [-5.0, 2.89, 25.32], [-7.01, 0.05, 37.99], [-0.71, 4.3, 36.8], [-0.7, 1.45, 36.81], [-2.81, 2.87, 35.82], [-0.7, 0.05, 34.5], [-2.81, 4.28, 33.39], [-2.81, 1.47, 33.39], [-0.7, 2.88, 32.24], [-7.01, 0.06, 31.02], [-0.72, 4.3, 29.85], [-0.72, 1.46, 29.85], [-2.8, 2.88, 28.73], [-0.76, 0.07, 27.41], [-7.01, 4.31, 26.53], [-7.01, 1.47, 26.53], [-0.61, 2.89, 25.32]], "largest_force_eV_per_A": 0.022}, "notes_on_the_results": {"warnings": ["The slab of LiCoO₂ carries a field, by which its levels are put 0.15 eV higher at the interface than in its middle. The values are less sure for that."]}, "run_times": ["structure search with the learned potential PET-MAD and D3 (140 atoms): 242 s on 16 vCPUs (AMD EPYC).", "r²SCAN+rVV10 potentials and edges of a bulk crystal in our DFT code (4 atoms): 6 s on 16 vCPUs (AMD EPYC).", "HSE06 band edges of a bulk crystal in our DFT code (4 atoms): 6 s on 16 vCPUs (AMD EPYC).", "r²SCAN+rVV10 relaxation of a slab in our DFT code, 3 runs (32 to 140 atoms): 46 to 538 s each on 16 vCPUs (Intel Xeon).", "r²SCAN+rVV10 single point of a slab in our DFT code, 3 runs (32 to 140 atoms): 70 to 503 s each on 16 vCPUs (Intel Xeon)."]}